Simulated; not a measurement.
{"formula": "CmRuCu", "space_group": "Imma", "property": "plasma frequency and Fermi velocity", "method": {"name": "r²SCAN", "program": "The DFT code and BoltzTraP2 26.3.1", "known_error": "In our tests on 28 metals, its plasma frequencies missed the measured ones by 13% in the median and were mostly too high, most of all in the magnets Fe and FeSn, at 1.7 and 2.6 times the measured."}, "notes": ["BoltzTraP2 interpolated the bands from 1170 irreducible k-points. The sums over the Fermi surface are at 300 K, without spin–orbit coupling. The plasma frequency is Drude's, unscreened. All electrons are taken to have one mean free path λ, which isn't calculated. Correlations that make electrons heavier are left out.", "In reality an actinide's 5f bands are much changed by spin–orbit coupling and by correlation, which are left out, so these figures are only a rough guide wherever those bands reach the Fermi level.", "These are the figures of the magnetic order that is given, and can change much with that order.", "The remaining notes are on the crystal's structure and ground state.", "Nearly all the compounds of Cm from which the hull is built are copies of like elements' compounds, so a missing competing phase is likelier than usual.", "r²SCAN can choose the wrong magnetic order in a metal."], "structure": {"cell": {"a": 5.256, "b": 5.016, "c": 7.819}, "sites": [["Cm", "4e", 0, 0.25, 0.623], ["Ru", "4c", 0.25, 0.25, 0.25], ["Cu", "4a", 0, 0, 0]], "relaxed_in": "r²SCAN", "starting_structure": "a guess, made by putting other elements into another crystal's structure, with its cell estimated from like compounds, by learned potentials and a fit to DFT's volumes"}, "values": {"plasma_frequency_eV": 3.63, "rms_fermi_velocity_1e5_m_per_s": 3.61, "resistivity_times_mean_free_path_1e-16_ohm_m2": 14.5, "lowest_plasma_frequency_eV": 2.68, "highest_plasma_frequency_eV": 4.95, "resistivity_times_mean_free_path_along_best_axis_1e-16_ohm_m2": 8.12, "resistivity_times_mean_free_path_along_worst_axis_1e-16_ohm_m2": 24.6}, "ground_state": {"method": "r²SCAN", "program": "dft", "energy_above_hull_meV_per_atom": 0, "magnetic_order": "antiferromagnetic"}, "notes_on_the_results": {"notes": ["The plasma frequency is 4.95 eV along a, 2.78 along c and 2.68 along b, with a root mean square of 3.63. On their own k-mesh, these sums have 0.66 states per eV and atom at the Fermi level.", "The resistivity times λ is 8.12 × 10⁻¹⁶ Ω m² along a, 23.0 along c and 24.6 along b, with a harmonic mean of 14.5."]}, "run_times": {"this_property": ["r²SCAN single point with band energies, 11 runs (12 atoms, 400 k-points, spin-polarised): from 52 s (bands at 80 k-points) to 2.4 min (bands at 293 k-points) on 16 vCPUs (Intel Xeon), summing to 21 min.", "BoltzTraP2, band interpolation and Boltzmann transport, 4 runs (12 atoms, 18 bands): from 7 s (80 irreducible k-points) to 18 s (1,170 irreducible k-points) on 4 vCPUs (AMD EPYC), summing to 40 s.", "Together these used 5.7 vCPU-hours."]}}